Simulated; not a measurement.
{"material": "I4₁md NbAs(001) on Pa-3 PtP₂(100)", "family": "metals on semiconductors and insulators", "design": {"substrate": "PtP2", "film": "NbAs", "fit": 1}, "method": "One abrupt interface between two stoichiometric slabs in vacuum, at 0 K, with the film strained to the substrate. The bulk runs that line the slabs up are on that build too, but HSE06's edges are from an earlier one, and keep the places that they have there against the middle of r²SCAN+rVV10's gap. Indices are on the axes of each space group's standard setting. Each crystal was relaxed beforehand in r²SCAN+rVV10 in VASP. The learned potential PET-MAD ranked its faces and endings, and with D3 chose the arrangement, and but for magnetic metals and some other magnets set the film's thinning and inner displacements and each slab's far face, which DFT holds as they are. On earlier builds of our DFT code (PAW, 480 eV, dipole correction), r²SCAN+rVV10 first relaxed up to 6 Å on each side of the interface, and the same atoms of each slab alone, for up to three pairs of endings. The reported pair is the one that then had the highest work of separation less the cost of its two cuts, which is the potential's less what the bare slabs gain in DFT. The (001) of NbAs is cut with its metal outermost. Wherever its bare slab's outer plane isn't yet wholly of As, the method starts that slab again with its outer bilayer slid and turned over, so that each Nb lies over an atom of As in the next bilayer, and each As over one of Nb. The film is then joined to the substrate again. PET-MAD, with D3, tries 48 placings of the two relaxed slabs as rigid bodies, and r²SCAN+rVV10 relaxes the best. That cell ends 0.51 J/m² above the first, so the first is reported. In the reported joined cell, NbAs's outer plane is still wholly of Nb. The other bare slab is the search's own, and may not be its lowest. Band edges are those of the unstrained bulk crystals in HSE06, plus any spin–orbit shift, lined up by the atoms' potentials in each slab's middle, and followed to the interface along any field there. The spin–orbit shifts of PtP₂ are HSE06's own, on that build. They're how far the whole zone's edges move, against the mean potential, when the coupling is turned on.", "check_against_measurements": {"summary": "The barriers were compared with published measurements on 249 pairs, whatever face was measured and with a pair's two barriers related by its measured gap, and were 0.45 eV off for electrons and 0.53 for holes (root mean square), with the largest misses on wide gaps. Their differences between two substrates under one metal beat predicting none, though for electrons only narrowly without the gaps of over 5 eV, but those between two metals on one substrate didn't: they were 0.44 eV off against 0.38, though 70% of those measured at 0.2 eV or more had the right sign. The works were compared with those of 62 pairs, mostly from liquid drops on ceramics or glass and then raised by 28% (the median by which the solid metals' calculated surface energies exceed their liquids' measured surface tensions), and were 0.76 J/m² too high on average, most of all on nitrides, SiC and diamond, and their differences were worse than predicting none (1.04 against 0.54 J/m²). The dipole is unchecked. Where two metals' barriers were calculated to differ by 0.65 eV or more, the measured difference was typically a third of that, so a ranking of metals is the calculation's, and may not hold in real contacts. The 25 electron barriers that were calculated at 0.6 eV or less, with 1.5 eV or more for holes, were 0.5 eV too low on average. About a fifth of the library was added after this comparison: most of its magnets, ordered alloys and semimetals, every crystal of over 24 atoms, and those with Pr, Nd or a noble gas. Eleven electron barriers with those metals, seven of them Cr's, were then 0.77 eV off, or 0.43 without Cr on BN, which was 2.2 eV too low. Three more were stopped unfinished.", "properties": {"electron barrier": {"bar": "missed, with an error in a change of substrate of 0.63 eV, against a bar of 0.40 and 1.31 for predicting no change", "least_change_taken_as_resolved": "0.65 eV"}, "hole barrier": {"bar": "missed, with an error in a change of substrate of 0.80 eV, against a bar of 0.40 and 1.71 for predicting no change", "least_change_taken_as_resolved": "0.8 eV"}}, "failed": {"a barrier's change between two metals on one substrate": "an error of 0.44 eV, against a bar of 0.40 and 0.38 for predicting no change", "work of separation": "an error in a change of 1.04 J/m², against a bar of 0.45 and 0.54 for predicting no change"}}, "known_limit": "Against measurements of liquid metals on crystals with a gap, this method's works of separation did worse than predicting no change. They are those of ideal, clean faces, and can be many times the measured ones, above all on diamond, SiC and nitrides.", "warnings": ["Nothing tests how far the two crystals would react in time, or whether this interface could be grown. Other faces, endings or oxygen contents can give very different values."], "caution": "Some of these results are doubtful; see the notes after them.", "substrate": {"formula": "PtP2", "space_group": "Pa-3", "lattice_lengths_A": [5.713, 5.713, 5.713], "face": "(100)", "cells_in_the_ending": 1, "outer_planes_before_relaxing": "P₂, Pt₂ at 0.6 Å, P₂ at 1.3 Å, P₂ at 2.9 Å", "on_the_relaxed_bare_face": "each element's outermost atom lies at a depth of 0.0 Å for P and 0.7 Å for Pt", "hse06_gap_eV": 1.72, "r2scan_rvv10_gap_without_spin_orbit_coupling_eV": 1.41, "spin_orbit_coupling_included": true, "bare_ionisation_energy_eV": 6.07, "bare_electron_affinity_eV": 4.34}, "film": {"formula": "NbAs", "space_group": "I4_1md", "lattice_lengths_A": [3.454, 3.454, 11.718], "face": "(001)", "cells_in_the_ending": 1, "outer_planes_before_relaxing": "Nb, As at 1.0 Å, Nb at 2.9 Å", "on_the_relaxed_bare_face": "each element's outermost atom lies at a depth of 0.0 Å for As and 0.9 Å for Nb", "note": "The lattice lengths are the unstrained crystal's, and the bare levels the strained film's.", "bare_work_function_eV": 4.6}, "fit": "5 cells of NbAs(001) on 2 of PtP₂(100), with [120] along [011], in 65.3 Å² and 136 atoms; the film is strained by +4.6% and +4.6% in the plane and −3.5% along its normal", "values": {"electron_barrier_eV": 1.11, "hole_barrier_eV": 0.61, "work_of_separation_J_per_m2": 2.02, "shortest_distance_across_A": 2.44, "interface_dipole_eV": -0.85}, "standard_errors": {}, "definitions": {"electron_barrier_eV": "The substrate's conduction edge less the Fermi level.", "hole_barrier_eV": "The Fermi level less the substrate's valence edge.", "work_of_separation_J_per_m2": "The energy to part the interface into two relaxed slabs, with the film still strained.", "shortest_distance_across_A": "The shortest distance between an atom of the substrate and one of the film.", "interface_dipole_eV": "How far joining raises the film's levels against the substrate's, from where a common vacuum level puts them."}, "search": ["the learned potential PET-MAD, with D3's dispersion, relaxed 32 placings, and has a work of separation of 3.50 J/m² for this one, against its own bare slabs", "PtP₂ ends, before relaxing and in one cell of its face, in P₂, Pt₂ at 0.6 Å, P₂ at 1.3 Å, P₂ at 2.9 Å", "NbAs ends, before relaxing and in one cell of its face, in Nb, As at 1.0 Å, Nb at 2.9 Å"], "other_endings": [], "bonding": "shortest distance across 2.44 Å (Nb–P, the film's atom first); contacts within 1.17 times their covalent radii and 0.7 Å of both atoms' shortest: Nb–P 12.3 per nm² at 2.44–2.86 Å, Nb–Pt 7.7 per nm² at 2.67–3.15 Å", "structure": {"cell_A": [[5.713, 5.713, 0.0], [-5.713, 5.713, 0.0], [0.0, 0.0, 46.08]], "symbols": "P P Pt Pt P P P P Pt Pt P P P P Pt Pt P P P P Pt Pt P P P P Pt Pt P P P P Pt Pt P P P P Pt Pt P P P P Pt Pt P P P P Pt Pt P P P P Pt Pt P P P P Pt Pt P P P P Pt Pt P P P P Pt Pt P P P P Pt Pt P P P P Pt Pt P P P P Pt Pt P P As Nb As Nb As Nb As Nb As Nb As Nb As Nb As Nb As Nb As Nb As Nb As Nb As Nb As Nb As Nb As Nb As Nb As Nb As Nb As Nb", "substrate_atoms": 96, "positions_from_the_learned_potential_A": [[3.55, 3.59, 6.88], [-0.69, 6.44, 6.87], [-0.04, 2.86, 7.55], [-2.81, 5.72, 7.56], [2.22, 2.24, 7.98], [0.63, 5.1, 7.98], [3.49, 5.07, 9.7], [-0.63, 7.93, 9.7], [-5.71, 5.71, 10.31], [-2.86, 8.56, 10.31], [-3.49, 6.35, 10.92], [0.64, 3.49, 10.92], [3.48, 3.48, 12.52], [-0.63, 6.34, 12.52], [0.0, 2.86, 13.15], [-2.86, 5.71, 13.15], [2.23, 2.23, 13.78], [0.63, 5.08, 13.78], [3.48, 5.08, 15.38], [-0.63, 7.94, 15.38], [0.0, 0.0, 16.01], [-2.86, 8.57, 16.01], [-3.48, 6.34, 16.64], [0.63, 3.48, 16.64], [3.48, 3.48, 18.24], [-0.63, 6.34, 18.24], [0.0, 2.86, 18.87], [-2.86, 5.71, 18.87], [2.23, 2.23, 19.49], [0.63, 5.08, 19.49], [3.48, 5.08, 21.09], [-0.63, 7.94, 21.09], [0.0, 0.0, 21.72], [-2.86, 8.57, 21.72], [-3.48, 6.34, 22.35], [0.63, 3.48, 22.35], [-2.22, 9.2, 23.95], [-0.64, 6.35, 23.94], [0.0, 2.86, 24.58], [-2.86, 5.7, 24.56], [-3.47, 7.94, 25.18], [0.62, 5.09, 25.17], [3.52, 5.1, 26.89], [-0.63, 7.97, 26.87], [-5.68, 5.72, 27.33], [-2.82, 8.59, 27.42], [-3.54, 6.39, 27.99], [0.75, 3.63, 27.96], [-2.16, 3.59, 6.88], [-0.69, 0.73, 6.87], [-0.04, 8.57, 7.55], [2.9, 5.72, 7.56], [2.22, 7.95, 7.98], [-5.08, 5.1, 7.98], [-2.22, 5.07, 9.7], [-0.63, 2.22, 9.7], [0.0, 5.71, 10.31], [2.85, 8.56, 10.31], [2.22, 6.35, 10.92], [0.64, 9.2, 10.92], [-2.23, 3.48, 12.52], [-0.63, 0.63, 12.52], [0.0, 8.57, 13.15], [2.86, 5.71, 13.15], [2.23, 7.94, 13.78], [0.63, 10.8, 13.78], [-2.23, 5.08, 15.38], [-0.63, 2.23, 15.38], [0.0, 5.71, 16.01], [2.86, 8.57, 16.01], [2.23, 6.34, 16.64], [0.63, 9.2, 16.64], [-2.23, 3.48, 18.24], [-0.63, 0.63, 18.24], [0.0, 8.57, 18.87], [2.86, 5.71, 18.87], [2.23, 7.94, 19.49], [0.63, 10.8, 19.49], [-2.23, 5.08, 21.09], [-0.63, 2.23, 21.09], [0.0, 5.71, 21.72], [2.86, 8.57, 21.72], [2.23, 6.34, 22.35], [0.63, 9.2, 22.35], [-2.22, 3.48, 23.95], [-0.64, 0.64, 23.94], [-0.0, 8.57, 24.57], [2.85, 5.71, 24.58], [2.23, 7.94, 25.19], [0.63, 10.8, 25.14], [-2.25, 5.05, 26.83], [-0.6, 2.2, 26.92], [-0.07, 5.74, 27.34], [-2.8, 2.83, 27.42], [2.11, 6.34, 28.04], [0.75, 9.26, 28.02], [-2.5, 2.71, 39.21], [-0.21, 1.57, 38.32], [-0.78, 3.28, 36.37], [3.79, 6.71, 35.45], [-0.21, 1.57, 33.54], [-2.48, 2.71, 32.63], [-3.02, 4.44, 30.75], [1.52, 7.89, 29.99], [-3.64, 6.14, 39.21], [-1.35, 5.0, 38.32], [-1.92, 6.71, 36.37], [-3.07, 4.43, 35.45], [-1.35, 4.99, 33.55], [-3.62, 6.15, 32.63], [1.44, 2.14, 30.74], [-5.29, 5.46, 30.0], [-0.21, 7.28, 39.21], [2.07, 6.14, 38.32], [1.5, 7.85, 36.37], [0.36, 5.57, 35.45], [2.07, 6.15, 33.53], [-0.23, 7.29, 32.66], [-0.85, 8.98, 30.73], [-1.96, 6.75, 29.88], [4.36, 5.0, 39.21], [0.93, 9.57, 38.32], [-5.35, 5.57, 36.37], [-0.78, 9.0, 35.45], [0.94, 9.57, 33.53], [4.36, 5.0, 32.64], [3.87, 6.7, 30.68], [2.6, 4.46, 29.91], [0.93, 3.85, 39.21], [-2.5, 8.43, 38.32], [2.65, 4.43, 36.37], [1.5, 2.14, 35.45], [-2.51, 8.44, 33.54], [0.93, 3.86, 32.64], [0.32, 5.58, 30.76], [-0.83, 3.34, 29.82]], "relaxed_positions_A": [[3.55, 3.59, 6.88], [-0.69, 6.44, 6.87], [-0.04, 2.86, 7.55], [-2.81, 5.72, 7.56], [2.22, 2.24, 7.98], [0.63, 5.1, 7.98], [3.49, 5.07, 9.7], [-0.63, 7.93, 9.7], [-5.71, 5.71, 10.31], [-2.86, 8.56, 10.31], [-3.49, 6.35, 10.92], [0.64, 3.49, 10.92], [3.48, 3.48, 12.52], [-0.63, 6.34, 12.52], [0.0, 2.86, 13.15], [-2.86, 5.71, 13.15], [2.23, 2.23, 13.78], [0.63, 5.08, 13.78], [3.48, 5.08, 15.38], [-0.63, 7.94, 15.38], [0.0, 0.0, 16.01], [-2.86, 8.57, 16.01], [-3.48, 6.34, 16.64], [0.63, 3.48, 16.64], [3.48, 3.48, 18.24], [-0.63, 6.34, 18.24], [0.0, 2.86, 18.87], [-2.86, 5.71, 18.87], [2.23, 2.23, 19.49], [0.63, 5.08, 19.49], [3.48, 5.08, 21.09], [-0.63, 7.94, 21.09], [0.0, 0.0, 21.72], [-2.86, 8.57, 21.72], [-3.48, 6.34, 22.35], [0.63, 3.48, 22.35], [-2.22, 9.19, 23.95], [-0.63, 6.34, 23.95], [0.0, 2.85, 24.58], [-2.85, 5.7, 24.56], [-3.47, 7.93, 25.2], [0.63, 5.08, 25.18], [3.52, 5.1, 26.88], [-0.62, 7.96, 26.87], [-5.69, 5.74, 27.39], [-2.81, 8.6, 27.44], [-3.51, 6.41, 28.01], [0.74, 3.6, 27.99], [-2.16, 3.59, 6.88], [-0.69, 0.73, 6.87], [-0.04, 8.57, 7.55], [2.9, 5.72, 7.56], [2.22, 7.95, 7.98], [-5.08, 5.1, 7.98], [-2.22, 5.07, 9.7], [-0.63, 2.22, 9.7], [0.0, 5.71, 10.31], [2.85, 8.56, 10.31], [2.22, 6.35, 10.92], [0.64, 9.2, 10.92], [-2.23, 3.48, 12.52], [-0.63, 0.63, 12.52], [0.0, 8.57, 13.15], [2.86, 5.71, 13.15], [2.23, 7.94, 13.78], [0.63, 10.8, 13.78], [-2.23, 5.08, 15.38], [-0.63, 2.23, 15.38], [0.0, 5.71, 16.01], [2.86, 8.57, 16.01], [2.23, 6.34, 16.64], [0.63, 9.2, 16.64], [-2.23, 3.48, 18.24], [-0.63, 0.63, 18.24], [0.0, 8.57, 18.87], [2.86, 5.71, 18.87], [2.23, 7.94, 19.49], [0.63, 10.8, 19.49], [-2.23, 5.08, 21.09], [-0.63, 2.23, 21.09], [0.0, 5.71, 21.72], [2.86, 8.57, 21.72], [2.23, 6.34, 22.35], [0.63, 9.2, 22.35], [-2.22, 3.48, 23.95], [-0.63, 0.63, 23.95], [0.0, 8.56, 24.57], [2.86, 5.7, 24.58], [2.24, 7.93, 25.2], [0.63, 10.78, 25.16], [-2.26, 5.07, 26.84], [-0.6, 2.22, 26.9], [-0.07, 5.73, 27.38], [-2.81, 2.84, 27.44], [2.13, 6.34, 28.05], [0.73, 9.25, 28.03], [-2.53, 2.77, 39.3], [-0.24, 1.63, 38.42], [-0.81, 3.34, 36.47], [3.76, 6.77, 35.55], [-0.24, 1.62, 33.63], [-2.5, 2.76, 32.71], [-3.03, 4.49, 30.8], [1.5, 7.93, 30.02], [-3.67, 6.2, 39.3], [-1.38, 5.05, 38.42], [-1.95, 6.77, 36.47], [-3.09, 4.48, 35.55], [-1.38, 5.05, 33.64], [-3.66, 6.2, 32.72], [1.42, 2.18, 30.81], [-5.32, 5.5, 30.03], [-0.24, 7.34, 39.3], [2.05, 6.2, 38.42], [1.48, 7.91, 36.47], [0.33, 5.63, 35.55], [2.05, 6.2, 33.63], [-0.25, 7.35, 32.76], [-0.88, 9.05, 30.8], [-1.94, 6.81, 29.89], [4.33, 5.05, 39.3], [0.9, 9.62, 38.42], [-5.38, 5.63, 36.47], [-0.81, 9.05, 35.55], [0.91, 9.62, 33.63], [4.32, 5.05, 32.75], [3.86, 6.72, 30.75], [2.57, 4.52, 29.95], [0.9, 3.91, 39.3], [-2.52, 8.48, 38.42], [2.62, 4.48, 36.47], [1.48, 2.2, 35.55], [-2.53, 8.48, 33.63], [0.91, 3.9, 32.73], [0.29, 5.64, 30.83], [-0.84, 3.37, 29.83]], "largest_force_eV_per_A": 0.031}, "notes_on_the_results": {"warnings": ["Alone, the slab of PtP₂ has states deep in its gap, as a face that isn't fully reconstructed does. Its bare levels, the dipole and the work may therefore be far from a real surface's, and so may the line-up where the crystals hardly bond.", "Alone, the slab of NbAs has rearranged, moving an atom of Nb by 2.0 Å. Its bare levels are that slab's, and the work is measured against it.", "The new slab is one more start, and not a search of the face's reconstructions, and the second joined cell is one more placing. A lower joined cell would have a higher work, and could have another line-up and dipole. The comparison with measurements had each search's own bare slabs and joined cell, so it doesn't test a work that is found this way.", "The comparison with measurements had no search of the whole zone, and took every spin–orbit shift from r²SCAN, so it doesn't test how the edges of PtP₂ are found here."]}, "run_times": ["structure search with the learned potential PET-MAD and D3 (136 atoms): 339 s on 16 vCPUs (AMD EPYC).", "r²SCAN+rVV10 potentials and edges of a bulk crystal in our DFT code (12 atoms): 4 s on 16 vCPUs (AMD EPYC).", "HSE06 band edges of a bulk crystal in our DFT code (12 atoms): 7 s on 16 vCPUs (AMD EPYC).", "r²SCAN+rVV10 relaxation of a slab in our DFT code, 3 runs (40 to 136 atoms): 48 to 348 s each on 16 vCPUs (AMD EPYC, Intel Xeon).", "r²SCAN+rVV10 single point of a slab in our DFT code, 3 runs (40 to 136 atoms): 25 to 295 s each on 16 vCPUs (AMD EPYC).", "r²SCAN+rVV10 single point of a slab in our DFT code, 3 runs (96 to 136 atoms): 77 to 251 s each on 16 vCPUs (AMD EPYC).", "r²SCAN+rVV10 single point of a slab in our DFT code, 2 runs (40 atoms): 58 to 254 s each on 8 vCPUs (AMD EPYC, Intel Xeon).", "potentials and band edges of a bulk crystal in our DFT code, in r²SCAN+rVV10 (12 atoms): 7 s on 16 vCPUs (Intel Xeon).", "r²SCAN+rVV10 relaxation of a slab in our DFT code (40 atoms): 356 s on 8 vCPUs (Intel Xeon).", "search of a film's placings with the learned potential PET-MAD and D3 (136 atoms): 60 s on 16 vCPUs (Intel Xeon).", "r²SCAN+rVV10 relaxation of a slab in our DFT code (136 atoms): 289 s on 16 vCPUs (AMD EPYC).", "HSE06 band edges of PtP₂, at listed points and over the zone, in our DFT code (12 atoms): 14 s on 16 vCPUs (AMD EPYC).", "HSE06 band edges of PtP₂ over the zone, without and with spin–orbit coupling, each started from r²SCAN, in our DFT code (12 atoms): 183 s on 16 vCPUs (Intel Xeon)."]}